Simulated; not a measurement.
{"property": "cleavage with guests", "host": "TaN", "host_structure": "WC-type", "plane": "(1 0 -1 0)", "guest": "Al on Ta sites", "coverage": "2.95 per nm², which is 1 in 4 of the plane's own cells", "series": ["The cleavage of WC-type TaN on (1 0 -1 0), with guests on Ta sites, 1 in 4 cells", "The cleavage of WC-type TaN on (1 0 -1 0), with Al on Ta sites"], "definition": "The guests lie in an ordered sheet at the cut. The work of separation is the energy to part the crystal at a cut, per unit area, and so is the sum of the two new faces' energies. The rigid one moves the two sides apart with no atom relaxed, and the traction is its slope with the opening. The relaxed work's change for each guest is the guest's energy on the new face less that in the crystal, which is the segregation energy in Rice and Wang's theory of embrittlement. A negative one weakens the crystal. The number of guests is fixed, as in a fast fracture, and every cell is neutral. The relaxed work takes them from their lowest form in the crystal to their lowest on a face, and the rigid one parts the crystal as it has relaxed around them. The rigid values are those of one cut. The cut one layer further along, or one that leaves the guests on the other half, can be weaker. Other defects of the same atoms in the crystal, such as an interstitial guest beside a vacancy, weren't searched, and may be lower. The z axis is the plane's normal, so a slab's upper face is (1 0 -1 0).", "method": "r²SCAN in VASP 6.6.1 (a patched build), on 40 sites that are 12.7 Å thick, in a cell of 5.87 × 6.47 Å at 63°, with about 12.5 Å of vacuum once they're apart. The learned potential PET-MAD ranked the plane's cuts, of which r²SCAN's lowest was taken, and searched the clean faces for a reconstruction in this cell. It then relaxed the guest from the faces' outermost Ta sites, and from each sort of Ta site in the crystal, in 34 relaxations. r²SCAN relaxed the lowest forms, and every value and structure here is DFT's. In the crystal the plane's lattice and the cell's lean were held, and its height relaxed on the coarser mesh, so the traction at no opening isn't quite zero. The guest was given no moment of its own in its relaxations. In the guest's relaxations, the host's own atoms were given moments only on a face whose clean form has some. Proposed forms in which a layer peels off were left out, since in a metastable crystal they begin another phase. So were clean faces on which the search's heat or hard shakes had put an atom on another element's site, or sunk one metal below another, which takes diffusion. The slab's middle, with 8 of its atoms, was held as in the crystal. The rest was relaxed on 16 k-points, and the energy is on 48 k-points, with Methfessel–Paxton smearing of 0.2 eV and, where its faces differ, a dipole correction. A relaxation had that only if the slab has a gap and its two vacuum levels differ by over 1 eV. The closed cell has the same points in the plane, and its cut was opened by lengthening its third vector, with fewer points along that as it opens, which can move the curve's tail by up to 3% of the work. All values are from plane waves to 600 eV and the PAW datasets Ta_sv_GW, N_GW_new and Al. Stresses were corrected for the basis's Pulay stress. Moments, parallel on each face, were tried on any d elements among the atoms that lose bonds, and then also on any C or N that loses about three or more. A magnetic state is given if it's over 4 meV lower, so where moments are just setting in, a traction can be too high by a few per cent of the peak. PBEsol, RPBE and r²SCAN+rVV10 repeated the key energies, and the traction at r²SCAN's peak, as single points on its structures, strained to their own lattices, but for r²SCAN+rVV10, which is on r²SCAN's. The other functionals had the starting moments of r²SCAN's magnetic states, and tried no others. Bader's charges are from critic2. Neighbours are listed out to 2.72 Å, or to 1.22 times the nearest one's distance if that is more, and gaps are those on the k-mesh. There is no spin–orbit coupling, zero-point motion or temperature.", "known_errors": "Values of this sort haven't been checked against measurements. In a few tests, a finer k-mesh, a thicker slab or single points in a second code, our DFT code, moved a guest's change in the relaxed work by about 0.01 eV, or under 1% of its cell's work. A harder search of 9 random cases moved none by over 0.01 eV. Those forms are included, but a face, or a guest on a site, may have a lower one too. The changes in the rigid work and the traction depend far more on the guest's form, and on how it lies to the cut: with N in AlN, two equally low forms give the first as 0.0 and −1.0 eV. ", "doubts": ["Some of these results are doubtful; see the notes after them."], "change_in_the_relaxed_work_eV_per_guest": {"r2SCAN": -1.44, "PBEsol": -1.24, "RPBE": -1.07, "r2SCAN+rVV10": -1.52}, "agreement_on_that_change": "The methods agree on the sign. They span 0.45 eV, or 34% of their mean size.", "change_in_the_relaxed_work_percent": {"r2SCAN": -16.4, "PBEsol": -14.0, "RPBE": -17.1, "r2SCAN+rVV10": -14.6}, "change_in_the_rigid_work_eV_per_guest": {"r2SCAN": null, "PBEsol": -2.51, "RPBE": -2.57, "r2SCAN+rVV10": null}, "change_in_the_peak_traction_percent": {"r2SCAN": -21.1, "PBEsol": -20.3, "RPBE": -21.9, "r2SCAN+rVV10": -20.6}, "agreement_on_the_traction's_change": "The methods agree on the sign. They span 1.6 percentage points, or 8% of their mean size.", "relaxed_work_of_separation_J_per_m2": {"with_guests": {"r2SCAN": 3.49, "PBEsol": 3.61, "RPBE": 2.42, "r2SCAN+rVV10": 4.22}, "clean": {"r2SCAN": 4.17, "PBEsol": 4.2, "RPBE": 2.92, "r2SCAN+rVV10": 4.94}}, "peak_traction_GPa": {"with_guests": {"r2SCAN": 49.6, "PBEsol": 50.2, "RPBE": 43.2, "r2SCAN+rVV10": 51.6}, "clean": {"r2SCAN": 62.9, "PBEsol": 63.0, "RPBE": 55.3, "r2SCAN+rVV10": 65.0}}, "cut": {"bonds_broken_in_the_cell": "8 Ta–N of 2.23 Å", "outermost_atoms": "4 N on the upper face and 4 Ta on the lower", "gap_between_its_atomic_planes_ang": 1.7}, "perfect_crystal_r2SCAN": {"space_group": "P-6m2 (187)", "conventional_cell_to_which_the_indices_refer": {"a_ang": 2.936, "c_ang": 2.885, "gamma": 120.0}, "atoms": [{"element": "Ta", "neighbours_ang": "6 N at 2.226", "bader_charge_e": 1.64}, {"element": "N", "neighbours_ang": "6 Ta at 2.226", "bader_charge_e": -1.64}]}, "guest_in_the_crystal_r2SCAN": {"distance_from_the_cut's_middle_ang": 0.89, "neighbours_ang": "4 N at 2.203, 2 N at 2.266", "bader_charge_e": 2.29, "expansion_along_the_normal_ang": -0.03, "starts_on_the_coarser_mesh": [{"start": "one of the search's", "ended": "as the one given"}], "structure": {"cell_ang": [[0.0, -5.872, 0.0], [5.769, -2.936, 0.0], [0.0, -1.468, 12.682]], "atoms_ang": ["N -1.455 -0.012 1.676", "Ta 0.000 -2.931 3.364", "N -1.437 -1.468 4.219", "Ta 0.000 -4.404 5.911", "N -1.441 -2.935 6.760", "Ta 0.000 -5.870 8.461", "N -1.438 -4.403 9.304", "Ta 0.000 -7.343 11.013", "N -1.432 -5.872 11.843", "Ta 2.879 -1.468 0.848", "N 1.455 -0.012 1.676", "Ta 2.885 -2.936 3.367", "N 1.437 -1.468 4.219", "Ta 2.884 -4.404 5.911", "N 1.441 -2.935 6.760", "Ta 2.883 -5.871 8.455", "N 1.438 -4.403 9.304", "Ta 2.885 -7.339 10.995", "N 1.432 -5.872 11.843", "Ta 5.769 -1.468 0.877", "N 4.315 0.011 1.676", "Ta 5.769 -2.941 3.364", "N 4.328 -1.468 4.226", "Ta 5.769 -4.403 5.906", "N 4.328 -2.936 6.760", "Ta 5.769 -5.873 8.462", "N 4.332 -4.404 9.303", "Ta 5.769 -7.337 11.014", "N 4.309 -5.872 11.841", "Ta 8.660 -1.468 0.848", "N 7.223 0.011 1.676", "Ta 8.654 -2.936 3.367", "N 7.210 -1.468 4.226", "Ta 8.655 -4.404 5.911", "N 7.210 -2.936 6.760", "Ta 8.655 -5.871 8.455", "N 7.207 -4.404 9.303", "Ta 8.654 -7.339 10.995", "N 7.230 -5.872 11.841", "Al 0.000 -1.469 0.891"]}}, "guest_on_a_face_r2SCAN": {"face": "lower", "height_over_the_host's_outermost_atom_ang": -0.37, "neighbours_ang": "4 N at 2.045", "bader_charge_e": 2.14, "work_function_eV": {"upper_face": 5.44, "lower_face": 3.92}, "starts_on_the_coarser_mesh": [{"start": "one of the search's", "ended": "as the one given"}], "structure": {"cell_ang": [[0.0, -5.872, 0.0], [5.769, -2.936, 0.0], [0.0, 0.0, 23.5]], "atoms_ang": ["N 0.031 -0.037 6.113", "Ta -0.004 -2.941 8.758", "N -1.456 -1.468 9.670", "Ta 0.000 -4.404 11.335", "N -1.443 -2.936 12.183", "Ta 0.000 -5.872 13.886", "N -1.442 -4.404 14.732", "Ta 0.000 -7.340 16.488", "N -1.443 -5.872 17.088", "Ta 4.326 -1.468 6.466", "N 2.853 -0.037 6.113", "Ta 2.888 -2.941 8.758", "N 1.442 -1.468 9.645", "Ta 2.884 -4.404 11.335", "N 1.442 -2.936 12.183", "Ta 2.884 -5.872 13.886", "N 1.442 -4.404 14.732", "Ta 2.884 -7.340 16.488", "N 1.442 -5.872 17.089", "Ta 7.211 -1.468 6.441", "N 5.800 0.036 6.113", "Ta 5.765 -2.932 8.758", "N 4.340 -1.468 9.670", "Ta 5.769 -4.404 11.335", "N 4.327 -2.936 12.183", "Ta 5.769 -5.872 13.886", "N 4.326 -4.404 14.732", "Ta 5.769 -7.340 16.489", "N 4.327 -5.872 17.088", "Ta 10.097 -1.468 6.466", "N 8.622 0.036 6.113", "Ta 8.658 -2.932 8.758", "N 7.211 -1.468 9.671", "Ta 8.653 -4.404 11.335", "N 7.211 -2.936 12.183", "Ta 8.653 -5.872 13.886", "N 7.211 -4.404 14.734", "Ta 8.654 -7.340 16.489", "N 7.211 -5.872 17.089", "Al 1.442 -1.468 6.486"]}}, "clean_slab_r2SCAN": {"work_function_eV": {"upper_face": 5.45, "lower_face": 3.86}, "largest_move_from_the_crystal's_sites_ang": 1.84}, "rigid_opening_with_guests_r2SCAN": {"columns": ["opening_ang", "energy_J_per_m2", "traction_GPa", "largest_moment_muB"], "rows": ["0 | 0.0 | 0.01 | –", "0.25 | 0.607 | 41.3 | –", "0.45 | 1.518 | 49.3 | 0.38", "0.5 | 1.766 | 49.6 | 0.39", "0.65 | 2.499 | 47.3 | 0.41", "0.9 | 3.537 | 35.1 | –", "1.4 | 4.692 | 11.2 | 0.46", "2.2 | 5.138 | 3.08 | 0.57", "apart | 5.473 | – | 0.48"]}, "rigid_opening_clean_r2SCAN": {"columns": ["opening_ang", "energy_J_per_m2", "traction_GPa", "largest_moment_muB"], "rows": ["0 | 0.0 | 0.01 | –", "0.25 | 0.727 | 50.0 | –", "0.45 | 1.879 | 62.3 | –", "0.51 | 2.256 | 62.9 | –", "0.65 | 3.128 | 60.9 | –", "0.9 | 4.535 | 50.7 | –", "1.4 | 6.119 | 12.6 | 0.72", "2.2 | 6.695 | 3.99 | 0.78", "apart | 6.938 | – | 0.2"]}, "notes_on_the_results": {"doubts": ["From either of two starts, a single point for PBEsol's value kept under half the moments of the state that it repeats, so it may be another magnetic state's.", "From either of two starts, a single point for RPBE's value kept under half the moments of the state that it repeats, so it may be another magnetic state's.", "r²SCAN gave the host's atoms at the faces moments of up to 0.48 μB, though the crystal isn't a magnet. It tends to overstate metals' magnetism.", "Even in the plane's own cell, the clean faces are a reconstruction that the search found, and which may need heat to form. Relaxed as they were cut, their work without spin is 1.98 J/m², or 48%, higher.", "In r²SCAN, with or without rVV10, the rigid cut's Ta face has several magnetic orders, and the cuts with and without the guest needn't be in the same one, so those two changes in the rigid work aren't given."]}, "run_times": ["r²SCAN relaxation of the crystal, in VASP (2 atoms): 229 s on 16 vCPUs (AMD EPYC).", "a search of cuts and their faces on the learned potential PET-MAD (10 atoms): 109 s on 16 vCPUs (AMD EPYC).", "r²SCAN relaxation of a slab, in VASP, 2 runs (10 atoms): 263 to 290 s each on 16 vCPUs (AMD EPYC).", "r²SCAN trial of moments, in VASP (10 atoms): 219 s on 16 vCPUs (AMD EPYC).", "r²SCAN relaxation of a slab, from a shake, in VASP (10 atoms): 478 s on 16 vCPUs (AMD EPYC).", "a search of faces in a wider cell on the learned potential PET-MAD (40 atoms): 562 s on 16 vCPUs (AMD EPYC).", "r²SCAN relaxation of a slab, in VASP, 2 runs (40 atoms): 622 to 1,415 s each on 32 vCPUs (AMD EPYC).", "r²SCAN trial of moments, in VASP (40 atoms): 1,871 s on 32 vCPUs (Intel Xeon).", "r²SCAN relaxation of a slab, from a shake, in VASP (40 atoms): 2,639 s on 32 vCPUs (AMD EPYC).", "a search of a guest's sites on the learned potential PET-MAD (40 atoms): 88 s on 16 vCPUs (AMD EPYC).", "r²SCAN single point of the closed cell, in VASP, 3 runs (40 atoms): 424 to 1,608 s each on 32 vCPUs (AMD EPYC, Intel Xeon).", "r²SCAN single point of a slab, in VASP, 4 runs (40 atoms): 1,828 to 6,333 s each on 32 vCPUs (AMD EPYC).", "r²SCAN single point of a partly opened cut, in VASP, 14 runs (40 atoms): 856 to 8,944 s each on 32 vCPUs (AMD EPYC, Intel Xeon).", "PBEsol relaxation of the crystal, in VASP (2 atoms): 56 s on 16 vCPUs (AMD EPYC).", "PBEsol single point of the closed cell, in VASP, 2 runs (40 atoms): 699 to 704 s each on 32 vCPUs (AMD EPYC, Intel Xeon).", "PBEsol single point of a slab, in VASP, 5 runs (40 atoms): 764 to 3,525 s each on 32 vCPUs (AMD EPYC).", "PBEsol single point of a partly opened cut, in VASP, 3 runs (40 atoms): 984 to 2,657 s each on 32 vCPUs (AMD EPYC, Intel Xeon).", "RPBE relaxation of the crystal, in VASP (2 atoms): 53 s on 16 vCPUs (AMD EPYC).", "RPBE single point of the closed cell, in VASP, 2 runs (40 atoms): 761 to 832 s each on 32 vCPUs (AMD EPYC).", "RPBE single point of a slab, in VASP, 5 runs (40 atoms): 1,080 to 4,256 s each on 32 vCPUs (AMD EPYC, Intel Xeon).", "RPBE single point of a partly opened cut, in VASP, 3 runs (40 atoms): 906 to 3,009 s each on 32 vCPUs (AMD EPYC, Intel Xeon).", "r²SCAN+rVV10 single point of the closed cell, in VASP, 2 runs (40 atoms): 1,012 to 1,363 s each on 32 vCPUs (AMD EPYC).", "r²SCAN+rVV10 single point of a slab, in VASP, 4 runs (40 atoms): 1,927 to 4,494 s each on 32 vCPUs (AMD EPYC, Intel Xeon).", "r²SCAN+rVV10 single point of a partly opened cut, in VASP, 2 runs (40 atoms): 1,014 to 2,389 s each on 32 vCPUs (Intel Xeon).", "r²SCAN relaxation of the crystal with its guest, in VASP, 2 runs (40 atoms): 1,616 to 1,926 s each on 32 vCPUs (AMD EPYC)."]}